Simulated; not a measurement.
{"material": "Cmcm TlI(010) on Pm-3m BaSnO₃(110)", "family": "junctions of semiconductors and insulators", "design": {"substrate": "BaSnO3", "film": "TlI", "fit": 1}, "method": "One abrupt interface between two stoichiometric slabs in vacuum, at 0 K, with the film strained to the substrate. Indices are on the axes of each space group's standard setting. Each crystal was relaxed beforehand in r²SCAN+rVV10 in VASP. The learned potential PET-MAD ranked its faces and endings, and with D3 chose the arrangement, and but for magnetic metals and some other magnets set the film's thinning and inner displacements and each slab's far face, which DFT holds as they are. r²SCAN+rVV10 in our DFT code (PAW, 480 eV, dipole correction) relaxed up to 6 Å on each side of the interface, and the same atoms of each slab alone, for up to three pairs of endings. The values are those of the pair with the highest work of separation less the cost of its two cuts, which is the potential's less what the bare slabs gain in DFT. Band edges are those of the unstrained bulk crystals in HSE06, plus any spin–orbit shift, lined up by the atoms' potentials in each slab's middle, and followed to the interface along any field there. The spin–orbit shifts of TlI are HSE06's own, on that build. They're how far the whole zone's edges move, against the mean potential, when the coupling is turned on. The spin–orbit shifts of BaSnO₃ are from r²SCAN in VASP.", "check_against_measurements": {"summary": "The valence offsets were compared with published measurements on 103 pairs, whatever face was measured, and the conduction offsets on 40, many of them derived from measured gaps. They were 0.91 and 0.93 eV off (root mean square). Half of the valence offsets were within 0.38 eV, but 19 missed by over 1 eV, and the worst by 3.9 eV. Sorted afterwards, those with a face that is said to be made neutral by a partly filled plane, or with a warning of a field, did no better than predicting no change, and those with a gap of over 6 eV were about 1.2 eV off. The work and the dipole are unchecked. About a fifth of the library was added after this comparison: most of its magnets, ordered alloys and semimetals, every crystal of over 24 atoms, and those with Pr, Nd or a noble gas.", "properties": {"valence offset": {"bar": "missed, with a mean error in a change of 0.92 eV, against a bar of 0.35 and 1.76 for predicting no change", "least_change_taken_as_resolved": "0.95 eV"}, "conduction offset": {"bar": "missed, with a mean error in a change of 0.70 eV, against a bar of 0.35 and 1.42 for predicting no change", "least_change_taken_as_resolved": "0.95 eV"}}}, "known_limit": "Our DFT code often warns that a k-mesh, which is shifted off Γ, lacks the crystal's symmetry. For 107 bulk crystals with that warning, the HSE06 gaps were within 0.1 eV of VASP's. Its effect on the slabs is untested.", "warnings": ["Nothing tests how far the two crystals would react in time, or whether this interface could be grown. Other faces, endings or oxygen contents can give very different values."], "caution": "Some of these results are doubtful; see the notes after them.", "substrate": {"formula": "BaSnO3", "space_group": "Pm-3m", "lattice_lengths_A": [4.123, 4.123, 4.123], "face": "(110)", "cells_in_the_ending": 1, "outer_planes_before_relaxing": "O, BaSnO at 1.5 Å, O₂ at 2.9 Å (the cut goes through a plane of O₂, and leaves it partly filled, with O)", "on_the_relaxed_bare_face": "each element's outermost atom lies at a depth of 0.0 Å for O, 1.0 Å for Ba and 1.2 Å for Sn", "hse06_gap_eV": 2.58, "r2scan_rvv10_gap_without_spin_orbit_coupling_eV": 1.63, "spin_orbit_coupling_included": true, "bare_ionisation_energy_eV": 7.58, "bare_electron_affinity_eV": 5.0}, "film": {"formula": "TlI", "space_group": "Cmcm", "lattice_lengths_A": [4.593, 12.852, 5.215], "face": "(010)", "cells_in_the_ending": 1, "outer_planes_before_relaxing": "Tl, I at 0.4 Å", "on_the_relaxed_bare_face": "each element's outermost atom lies at a depth of 0.0 Å for Tl and 0.2 Å for I", "note": "The lattice lengths are the unstrained crystal's, and the bare levels the strained film's.", "hse06_gap_eV": 2.14, "r2scan_rvv10_gap_without_spin_orbit_coupling_eV": 2.4, "spin_orbit_coupling_included": true, "bare_ionisation_energy_eV": 5.35, "bare_electron_affinity_eV": 3.21}, "fit": "4 cells of TlI(010) on 4 of BaSnO₃(110), with [10-1] along [1-11], in 96.2 Å² and 188 atoms; the film is strained by +3.5% and −3.0% in the plane and +0.1% along its normal", "values": {"valence_offset_eV": 1.87, "conduction_offset_eV": 1.42, "work_of_separation_J_per_m2": 0.79, "shortest_distance_across_A": 2.6, "interface_dipole_eV": -0.36, "alignment": "staggered (type II), with the lower conduction edge in BaSnO₃ and the higher valence edge in TlI"}, "standard_errors": {}, "definitions": {"valence_offset_eV": "The film's valence edge less the substrate's.", "conduction_offset_eV": "The film's conduction edge less the substrate's.", "work_of_separation_J_per_m2": "The energy to part the interface into two relaxed slabs, with the film still strained.", "shortest_distance_across_A": "The shortest distance between an atom of the substrate and one of the film.", "interface_dipole_eV": "How far joining raises the film's levels against the substrate's, from where a common vacuum level puts them."}, "search": ["the learned potential PET-MAD, with D3's dispersion, relaxed 32 placings, and has a work of separation of 0.82 J/m² for this one", "BaSnO₃ ends, before relaxing and in one cell of its face, in O, BaSnO at 1.5 Å, O₂ at 2.9 Å (the cut goes through a plane of O₂, and leaves it partly filled, with O)", "TlI ends, before relaxing and in one cell of its face, in Tl, I at 0.4 Å"], "other_endings": [], "bonding": "shortest distance across 2.60 Å (Tl–O, the film's atom first); contacts within 1.17 times their covalent radii and 0.7 Å of both atoms' shortest: I–Sn 3.1 per nm² at 3.14–3.23 Å, I–Ba 8.3 per nm² at 3.62–3.77 Å", "structure": {"cell_A": [[4.123, 5.831, 0.0], [-12.37, 5.831, 0.0], [0.0, 0.0, 51.2]], "symbols": "O Ba Sn O O O Ba Sn O O O Ba Sn O O O Ba Sn O O O Ba Sn O O O Ba Sn O O O Ba Sn O O O Ba Sn O O O Ba Sn O O O Ba Sn O O O Ba Sn O O O Ba Sn O O O Ba Sn O O O Ba Sn O O O Ba Sn O O O Ba Sn O O O Ba Sn O O O Ba Sn O O O Ba Sn O O O Ba Sn O O O Ba Sn O O O Ba Sn O O O Ba Sn O O O Ba Sn O O O Ba Sn O O O Ba Sn O O O Ba Sn O O O Ba Sn O O Tl I I Tl Tl I I Tl Tl I I Tl Tl I I Tl Tl I I Tl Tl I I Tl Tl I I Tl Tl I I Tl Tl I I Tl Tl I I Tl Tl I I Tl Tl I I Tl", "substrate_atoms": 140, "positions_from_the_learned_potential_A": [[-6.18, 10.3, 6.58], [-8.25, 5.68, 7.59], [-6.18, 8.81, 7.83], [-8.25, 8.45, 7.73], [-6.18, 7.14, 9.03], [-6.19, 10.06, 9.4], [-8.25, 8.72, 10.71], [-6.19, 5.83, 10.66], [-8.25, 5.85, 10.66], [-6.18, 10.2, 12.13], [-6.18, 7.29, 12.13], [-8.25, 5.83, 13.59], [-6.18, 8.75, 13.59], [-8.25, 8.75, 13.59], [-6.18, 7.29, 15.05], [-6.18, 10.2, 15.05], [-8.25, 8.75, 16.51], [-6.18, 5.83, 16.51], [-8.25, 5.83, 16.51], [-6.18, 10.2, 17.96], [-6.18, 7.29, 17.96], [-8.25, 5.83, 19.42], [-6.18, 8.75, 19.42], [-8.25, 8.75, 19.42], [-6.18, 7.29, 20.88], [-6.18, 10.2, 20.88], [-8.25, 8.74, 22.3], [-6.19, 5.83, 22.33], [-8.25, 5.85, 22.38], [-6.18, 10.13, 23.68], [-6.17, 7.18, 23.94], [-8.26, 5.79, 25.25], [-6.18, 8.79, 25.22], [-8.24, 8.58, 25.19], [-6.21, 10.26, 26.53], [-6.18, 4.47, 6.58], [-4.12, 5.68, 7.59], [-6.18, 2.97, 7.83], [-4.12, 8.45, 7.73], [-2.06, 7.14, 9.03], [-6.19, 4.23, 9.4], [-4.13, 8.72, 10.71], [-2.06, 5.83, 10.66], [-4.12, 5.85, 10.66], [-6.18, 4.37, 12.13], [-2.06, 7.29, 12.13], [-4.12, 5.83, 13.59], [-6.18, 2.92, 13.59], [-4.12, 8.75, 13.59], [-2.06, 7.29, 15.05], [-6.18, 4.37, 15.05], [-4.12, 8.75, 16.51], [-2.06, 5.83, 16.51], [-4.12, 5.83, 16.51], [-6.18, 4.37, 17.96], [-2.06, 7.29, 17.96], [-4.12, 5.83, 19.42], [-2.06, 8.75, 19.42], [-4.12, 8.75, 19.42], [-2.06, 7.29, 20.88], [-6.18, 4.37, 20.88], [-4.13, 8.74, 22.3], [-2.06, 5.83, 22.32], [-4.12, 5.85, 22.37], [-6.17, 4.31, 23.7], [-2.07, 7.17, 23.94], [-4.13, 5.79, 25.23], [-6.18, 2.95, 25.21], [-4.12, 8.61, 25.2], [-6.18, 4.37, 26.57], [2.06, 4.47, 6.58], [-8.25, 11.52, 7.59], [2.06, 2.97, 7.83], [0.0, 2.62, 7.73], [-10.31, 7.14, 9.03], [2.06, 4.23, 9.4], [-0.0, 2.89, 10.71], [-10.31, 5.83, 10.66], [-0.0, 0.02, 10.66], [2.06, 4.37, 12.13], [-10.31, 7.29, 12.13], [0.0, 0.0, 13.59], [-10.31, 8.75, 13.59], [0.0, 2.92, 13.59], [-10.31, 7.29, 15.05], [2.06, 4.37, 15.05], [0.0, 2.92, 16.51], [-10.31, 5.83, 16.51], [0.0, 0.0, 16.51], [2.06, 4.37, 17.96], [-10.31, 7.29, 17.96], [0.0, 0.0, 19.42], [2.06, 2.92, 19.42], [0.0, 2.92, 19.42], [-10.31, 7.29, 20.88], [2.06, 4.37, 20.88], [0.0, 2.91, 22.3], [-10.31, 5.83, 22.33], [-0.0, 0.02, 22.37], [2.05, 4.29, 23.67], [-10.32, 7.18, 23.95], [-8.25, 11.61, 25.27], [2.07, 2.96, 25.22], [-0.0, 2.74, 25.26], [2.06, 4.42, 26.52], [-2.06, 4.47, 6.58], [0.0, 5.68, 7.59], [-2.06, 2.97, 7.83], [-4.12, 2.62, 7.73], [-2.06, 1.3, 9.03], [-2.07, 4.23, 9.4], [-4.13, 2.89, 10.71], [2.06, 5.83, 10.66], [-0.0, 5.85, 10.66], [-2.06, 4.37, 12.13], [-2.06, 1.46, 12.13], [0.0, 5.83, 13.59], [-2.06, 2.92, 13.59], [-4.12, 2.92, 13.59], [-2.06, 1.46, 15.05], [-2.06, 4.37, 15.05], [-4.12, 2.92, 16.51], [2.06, 5.83, 16.51], [0.0, 5.83, 16.51], [-2.06, 4.37, 17.96], [-2.06, 1.46, 17.96], [0.0, 5.83, 19.42], [-2.06, 2.92, 19.42], [-4.12, 2.92, 19.42], [-2.06, 1.46, 20.88], [-2.06, 4.37, 20.88], [-4.13, 2.91, 22.3], [2.06, 5.82, 22.32], [-0.0, 5.86, 22.37], [-2.05, 4.3, 23.69], [-2.06, 1.34, 23.94], [0.01, 5.78, 25.25], [-2.06, 2.94, 25.21], [-4.12, 2.75, 25.22], [-2.08, 4.36, 26.57], [-3.17, 2.09, 44.62], [-6.26, 3.55, 44.31], [-3.17, 2.1, 41.32], [-6.26, 3.55, 40.98], [-3.68, 4.28, 38.23], [-1.62, 7.19, 37.84], [1.47, 5.74, 34.89], [-1.62, 7.19, 34.51], [-3.14, 1.86, 31.51], [-6.18, 3.63, 31.52], [-2.04, 7.1, 28.0], [-8.03, 4.05, 28.34], [-9.35, 5.01, 44.62], [-0.08, 0.64, 44.31], [-9.35, 5.01, 41.32], [-0.08, 0.63, 40.98], [-9.86, 7.19, 38.23], [-7.81, 10.11, 37.84], [-4.71, 8.65, 34.89], [-7.8, 10.11, 34.51], [-9.31, 5.03, 31.95], [-0.03, 0.55, 31.6], [-10.21, 7.14, 28.11], [-0.06, 3.94, 28.23], [-4.2, 6.47, 44.62], [-7.29, 7.93, 44.31], [-4.2, 6.47, 41.32], [-7.29, 7.92, 40.98], [-4.71, 8.65, 38.23], [-6.78, 5.74, 37.84], [-3.68, 4.28, 34.89], [-6.77, 5.74, 34.51], [-4.12, 6.61, 30.9], [-7.26, 7.98, 31.65], [-6.11, 7.15, 27.94], [-8.02, 9.9, 28.37], [1.99, 3.55, 44.62], [-1.11, 5.01, 44.31], [1.99, 3.55, 41.32], [-1.11, 5.0, 40.98], [1.47, 5.73, 38.23], [-0.59, 2.82, 37.84], [-9.87, 7.2, 34.89], [-0.59, 2.82, 34.51], [1.95, 3.25, 31.07], [-1.21, 4.89, 31.56], [-2.1, 1.24, 28.1], [-4.06, 3.96, 28.28]], "relaxed_positions_A": [[-6.18, 10.3, 6.58], [-8.25, 5.68, 7.59], [-6.18, 8.81, 7.83], [-8.25, 8.45, 7.73], [-6.18, 7.14, 9.03], [-6.19, 10.06, 9.4], [-8.25, 8.72, 10.71], [-6.19, 5.83, 10.66], [-8.25, 5.85, 10.66], [-6.18, 10.2, 12.13], [-6.18, 7.29, 12.13], [-8.25, 5.83, 13.59], [-6.18, 8.75, 13.59], [-8.25, 8.75, 13.59], [-6.18, 7.29, 15.05], [-6.18, 10.2, 15.05], [-8.25, 8.75, 16.51], [-6.18, 5.83, 16.51], [-8.25, 5.83, 16.51], [-6.18, 10.2, 17.96], [-6.18, 7.29, 17.96], [-8.25, 5.83, 19.42], [-6.18, 8.75, 19.42], [-8.25, 8.75, 19.42], [-6.18, 7.29, 20.88], [-6.18, 10.2, 20.88], [-8.24, 8.74, 22.33], [-6.18, 5.83, 22.34], [-8.25, 5.85, 22.35], [-6.18, 10.13, 23.67], [-6.17, 7.19, 23.92], [-8.26, 5.78, 25.26], [-6.18, 8.79, 25.23], [-8.24, 8.59, 25.16], [-6.19, 10.28, 26.5], [-6.18, 4.47, 6.58], [-4.12, 5.68, 7.59], [-6.18, 2.97, 7.83], [-4.12, 8.45, 7.73], [-2.06, 7.14, 9.03], [-6.19, 4.23, 9.4], [-4.13, 8.72, 10.71], [-2.06, 5.83, 10.66], [-4.12, 5.85, 10.66], [-6.18, 4.37, 12.13], [-2.06, 7.29, 12.13], [-4.12, 5.83, 13.59], [-6.18, 2.92, 13.59], [-4.12, 8.75, 13.59], [-2.06, 7.29, 15.05], [-6.18, 4.37, 15.05], [-4.12, 8.75, 16.51], [-2.06, 5.83, 16.51], [-4.12, 5.83, 16.51], [-6.18, 4.37, 17.96], [-2.06, 7.29, 17.96], [-4.12, 5.83, 19.42], [-2.06, 8.75, 19.42], [-4.12, 8.75, 19.42], [-2.06, 7.29, 20.88], [-6.18, 4.37, 20.88], [-4.12, 8.74, 22.33], [-2.06, 5.83, 22.33], [-4.12, 5.85, 22.34], [-6.17, 4.3, 23.69], [-2.06, 7.18, 23.92], [-4.12, 5.78, 25.25], [-6.19, 2.95, 25.22], [-4.12, 8.62, 25.16], [-6.19, 4.41, 26.53], [2.06, 4.47, 6.58], [-8.25, 11.52, 7.59], [2.06, 2.97, 7.83], [0.0, 2.62, 7.73], [-10.31, 7.14, 9.03], [2.06, 4.23, 9.4], [-0.0, 2.89, 10.71], [-10.31, 5.83, 10.66], [-0.0, 0.02, 10.66], [2.06, 4.37, 12.13], [-10.31, 7.29, 12.13], [0.0, 0.0, 13.59], [-10.31, 8.75, 13.59], [0.0, 2.92, 13.59], [-10.31, 7.29, 15.05], [2.06, 4.37, 15.05], [0.0, 2.92, 16.51], [-10.31, 5.83, 16.51], [0.0, 0.0, 16.51], [2.06, 4.37, 17.96], [-10.31, 7.29, 17.96], [0.0, 0.0, 19.42], [2.06, 2.92, 19.42], [0.0, 2.92, 19.42], [-10.31, 7.29, 20.88], [2.06, 4.37, 20.88], [0.01, 2.9, 22.33], [-10.31, 5.83, 22.34], [-0.0, 0.02, 22.34], [2.05, 4.29, 23.67], [-10.31, 7.19, 23.93], [-8.24, 11.61, 25.29], [2.07, 2.96, 25.23], [0.0, 2.77, 25.21], [2.08, 4.45, 26.49], [-2.06, 4.47, 6.58], [0.0, 5.68, 7.59], [-2.06, 2.97, 7.83], [-4.12, 2.62, 7.73], [-2.06, 1.3, 9.03], [-2.07, 4.23, 9.4], [-4.13, 2.89, 10.71], [2.06, 5.83, 10.66], [-0.0, 5.85, 10.66], [-2.06, 4.37, 12.13], [-2.06, 1.46, 12.13], [0.0, 5.83, 13.59], [-2.06, 2.92, 13.59], [-4.12, 2.92, 13.59], [-2.06, 1.46, 15.05], [-2.06, 4.37, 15.05], [-4.12, 2.92, 16.51], [2.06, 5.83, 16.51], [0.0, 5.83, 16.51], [-2.06, 4.37, 17.96], [-2.06, 1.46, 17.96], [0.0, 5.83, 19.42], [-2.06, 2.92, 19.42], [-4.12, 2.92, 19.42], [-2.06, 1.46, 20.88], [-2.06, 4.37, 20.88], [-4.12, 2.9, 22.33], [2.06, 5.83, 22.34], [0.0, 5.86, 22.34], [-2.05, 4.3, 23.68], [-2.06, 1.35, 23.93], [0.01, 5.77, 25.27], [-2.06, 2.95, 25.22], [-4.12, 2.78, 25.19], [-2.07, 4.41, 26.53], [-3.22, 2.1, 44.55], [-6.31, 3.57, 44.23], [-3.22, 2.11, 41.25], [-6.32, 3.56, 40.91], [-3.73, 4.29, 38.16], [-1.67, 7.2, 37.77], [1.42, 5.75, 34.82], [-1.67, 7.2, 34.43], [-3.23, 1.94, 31.63], [-6.21, 3.71, 31.44], [-2.04, 7.17, 27.97], [-8.03, 4.11, 28.34], [-9.4, 5.02, 44.55], [-0.13, 0.65, 44.23], [-9.4, 5.02, 41.25], [-0.13, 0.64, 40.91], [-9.92, 7.2, 38.16], [-7.86, 10.12, 37.77], [-4.76, 8.66, 34.82], [-7.86, 10.12, 34.43], [-9.38, 5.07, 31.85], [-0.11, 0.59, 31.49], [-10.22, 7.2, 28.04], [-0.0, 3.99, 28.28], [-4.25, 6.48, 44.55], [-7.34, 7.94, 44.23], [-4.25, 6.48, 41.25], [-7.35, 7.93, 40.91], [-4.76, 8.66, 38.16], [-6.83, 5.75, 37.77], [-3.73, 4.29, 34.82], [-6.83, 5.75, 34.43], [-4.21, 6.67, 31.11], [-7.39, 7.98, 31.55], [-6.1, 7.2, 27.93], [-8.08, 9.92, 28.39], [1.94, 3.56, 44.55], [-1.16, 5.02, 44.23], [1.93, 3.56, 41.25], [-1.16, 5.02, 40.91], [1.42, 5.74, 38.16], [-0.64, 2.83, 37.77], [-9.92, 7.21, 34.82], [-0.64, 2.83, 34.43], [1.88, 3.42, 31.6], [-1.31, 4.93, 31.49], [-2.08, 1.32, 28.05], [-4.04, 4.03, 28.31]], "largest_force_eV_per_A": 0.026}, "notes_on_the_results": {"warnings": ["BaSnO₃'s bare levels, and so the dipole, are those of its partly filled plane, and may be far from a real surface's. So may the line-up, where the crystals hardly bond.", "The joined cell has rearranged, moving an atom of Tl in TlI by 4.7 Å, and another search could end elsewhere.", "The comparison with measurements had no search of the whole zone, and took every spin–orbit shift from r²SCAN, so it doesn't test how the edges of TlI are found here."]}, "run_times": ["structure search with the learned potential PET-MAD and D3 (188 atoms): 410 s on 16 vCPUs (AMD EPYC).", "r²SCAN+rVV10 potentials and edges of a bulk crystal in our DFT code, 2 runs (4 to 5 atoms): 6 to 8 s each on 16 vCPUs (AMD EPYC).", "HSE06 band edges of a bulk crystal in our DFT code, 2 runs (4 to 5 atoms): 6 to 13 s each on 16 vCPUs (AMD EPYC).", "r²SCAN+rVV10 relaxation of a slab in our DFT code, 3 runs (48 to 188 atoms): 31 to 537 s each on 16 vCPUs (AMD EPYC, Intel Xeon).", "r²SCAN+rVV10 single point of a slab in our DFT code, 3 runs (48 to 188 atoms): 23 to 240 s each on 16 vCPUs (AMD EPYC).", "HSE06 band edges of BaSnO₃, at listed points and over the zone, in our DFT code (5 atoms): 7 s on 16 vCPUs (Intel Xeon).", "HSE06 band edges of TlI, at listed points and over the zone, in our DFT code (4 atoms): 14 s on 16 vCPUs (Intel Xeon).", "HSE06 band edges of TlI over the zone, without and with spin–orbit coupling, each started from r²SCAN, in our DFT code (4 atoms): 87 s on 16 vCPUs (Intel Xeon)."]}